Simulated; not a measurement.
{"material": "Fdd2 Sr₃As₄(010) on Fddd RuAl₂(001)", "family": "junctions of semiconductors and insulators", "design": {"substrate": "RuAl2", "film": "Sr3As4", "fit": 1}, "method": "One abrupt interface between two stoichiometric slabs in vacuum, at 0 K, with the film strained to the substrate. Indices are on the axes of each space group's standard setting. Each crystal was relaxed beforehand in r²SCAN+rVV10 in VASP. The learned potential PET-MAD ranked its faces and endings, and with D3 chose the arrangement, and but for magnetic metals and some other magnets set the film's thinning and inner displacements and each slab's far face, which DFT holds as they are. r²SCAN+rVV10 in our DFT code (PAW, 480 eV, dipole correction) relaxed up to 6 Å on each side of the interface, and the same atoms of each slab alone, for up to three pairs of endings. The values are those of the pair with the highest work of separation less the cost of its two cuts, which is the potential's less what the bare slabs gain in DFT. Band edges are those of the unstrained bulk crystals in HSE06, plus any spin–orbit shift from r²SCAN in VASP, lined up by the atoms' potentials in each slab's middle, and followed to the interface along any field there.", "check_against_measurements": {"summary": "The valence offsets were compared with published measurements on 103 pairs, whatever face was measured, and the conduction offsets on 40, many of them derived from measured gaps. They were 0.91 and 0.93 eV off (root mean square). Half of the valence offsets were within 0.38 eV, but 19 missed by over 1 eV, and the worst by 3.9 eV. Sorted afterwards, those with a face that is said to be made neutral by a partly filled plane, or with a warning of a field, did no better than predicting no change, and those with a gap of over 6 eV were about 1.2 eV off. The work and the dipole are unchecked. About a fifth of the library was added after this comparison: most of its magnets, ordered alloys and semimetals, every crystal of over 24 atoms, and those with Pr, Nd or a noble gas.", "properties": {"valence offset": {"bar": "missed, with a mean error in a change of 0.92 eV, against a bar of 0.35 and 1.76 for predicting no change", "least_change_taken_as_resolved": "0.95 eV"}, "conduction offset": {"bar": "missed, with a mean error in a change of 0.70 eV, against a bar of 0.35 and 1.42 for predicting no change", "least_change_taken_as_resolved": "0.95 eV"}}}, "known_limit": "Our DFT code often warns that a k-mesh, which is shifted off Γ, lacks the crystal's symmetry. For 107 bulk crystals with that warning, the HSE06 gaps were within 0.1 eV of VASP's. Its effect on the slabs is untested.", "warnings": ["Nothing tests how far the two crystals would react in time, or whether this interface could be grown. Other faces, endings or oxygen contents can give very different values."], "caution": "Some of these results are doubtful; see the notes after them.", "substrate": {"formula": "RuAl2", "space_group": "Fddd", "lattice_lengths_A": [4.699, 7.963, 8.772], "face": "(001)", "cells_in_the_ending": 1, "outer_planes_before_relaxing": "RuAl₂, RuAl₂ at 2.2 Å", "on_the_relaxed_bare_face": "each element's outermost atom lies at a depth of 0.0 Å for Al and 0.1 Å for Ru", "hse06_gap_eV": 0.59, "r2scan_rvv10_gap_without_spin_orbit_coupling_eV": 0.18, "spin_orbit_coupling_included": true, "bare_ionisation_energy_eV": 4.42, "bare_electron_affinity_eV": 3.83}, "film": {"formula": "Sr3As4", "space_group": "Fdd2", "lattice_lengths_A": [14.872, 17.891, 5.984], "face": "(010)", "cells_in_the_ending": 1, "outer_planes_before_relaxing": "SrAs, SrAs₂ at 1.5 Å, SrAs at 2.9 Å", "on_the_relaxed_bare_face": "each element's outermost atom lies at a depth of 0.0 Å for As and 0.1 Å for Sr", "note": "The lattice lengths are the unstrained crystal's, and the bare levels the strained film's.", "hse06_gap_eV": 1.13, "r2scan_rvv10_gap_without_spin_orbit_coupling_eV": 0.83, "spin_orbit_coupling_included": true, "bare_ionisation_energy_eV": 4.0, "bare_electron_affinity_eV": 2.87}, "fit": "2 cells of Sr₃As₄(010) on 5 of RuAl₂(001), with [10-1] along [310], in 93.5 Å² and 235 atoms; the film is strained by +4.4% and +0.7% in the plane and −1.6% along its normal", "values": {"valence_offset_eV": -0.88, "conduction_offset_eV": -0.34, "work_of_separation_J_per_m2": 1.38, "shortest_distance_across_A": 2.42, "interface_dipole_eV": -1.3, "alignment": "staggered (type II), with the lower conduction edge in Sr₃As₄ and the higher valence edge in RuAl₂"}, "standard_errors": {"valence_offset_eV": 0.2, "conduction_offset_eV": 0.2, "interface_dipole_eV": 0.2}, "definitions": {"valence_offset_eV": "The film's valence edge less the substrate's.", "conduction_offset_eV": "The film's conduction edge less the substrate's.", "work_of_separation_J_per_m2": "The energy to part the interface into two relaxed slabs, with the film still strained.", "shortest_distance_across_A": "The shortest distance between an atom of the substrate and one of the film.", "interface_dipole_eV": "How far joining raises the film's levels against the substrate's, from where a common vacuum level puts them.", "standard_errors": "Rough allowances for tied endings, a field in a slab, charge in r²SCAN's bands or a semimetal's gap on the k-mesh. They aren't statistical, and leave out the method's own error."}, "search": ["the learned potential PET-MAD, with D3's dispersion, relaxed 32 placings, and has a work of separation of 1.36 J/m² for this one", "RuAl₂ ends, before relaxing and in one cell of its face, in RuAl₂, RuAl₂ at 2.2 Å", "Sr₃As₄ ends, before relaxing and in one cell of its face, in SrAs, SrAs₂ at 1.5 Å, SrAs at 2.9 Å"], "other_endings": [], "bonding": "shortest distance across 2.42 Å (As–Ru, the film's atom first); contacts within 1.17 times their covalent radii and 0.7 Å of both atoms' shortest: As–Ru 4.3 per nm² at 2.42–2.53 Å, As–Al 3.2 per nm² at 2.71–2.79 Å, Sr–Ru 1.1 per nm² at 3.13 Å, Sr–Al 6.4 per nm² at 3.14–3.69 Å", "structure": {"cell_A": [[-7.011, 4.047, 0.0], [-9.092, -8.094, 0.0], [0.0, 0.0, 57.6]], "symbols": "Ru Al Al Ru Al Al Ru Al Al Ru Al Al Ru Al Al Ru Al Al Ru Al Al Ru Al Al Ru Al Al Ru Al Al Ru Al Al Ru Al Al Ru Al Al Ru Al Al Ru Al Al Ru Al Al Ru Al Al Ru Al Al Ru Al Al Ru Al Al Ru Al Al Ru Al Al Ru Al Al Ru Al Al Ru Al Al Ru Al Al Ru Al Al Ru Al Al Ru Al Al Ru Al Al Ru Al Al Ru Al Al Ru Al Al Ru Al Al Ru Al Al Ru Al Al Ru Al Al Ru Al Al Ru Al Al Ru Al Al Ru Al Al Ru Al Al Ru Al Al Ru Al Al Ru Al Al Ru Al Al Ru Al Al Ru Al Al Ru Al Al Ru Al Al Ru Al Al Ru Al Al Ru Al Al Ru Al Al Ru Al Al Sr As As Sr As As Sr Sr As As Sr As As Sr Sr As As Sr As As Sr Sr As As Sr As As Sr Sr As As Sr As As Sr Sr As As Sr As As Sr Sr As As Sr As As Sr Sr As As Sr As As Sr Sr As As Sr As As Sr Sr As As Sr As As Sr", "substrate_atoms": 165, "positions_from_the_learned_potential_A": [[-10.36, -2.03, 6.77], [-7.99, -3.39, 6.57], [-8.12, -0.66, 6.57], [-11.48, -4.05, 8.91], [-9.22, -2.73, 8.84], [-6.89, -1.33, 8.84], [-9.17, -4.05, 11.07], [-9.19, -1.34, 11.04], [-6.91, -2.71, 11.04], [-8.05, -2.02, 13.23], [-5.79, -0.69, 13.23], [-10.31, -3.36, 13.23], [-10.36, -2.02, 15.43], [-8.0, -3.36, 15.43], [-8.11, -0.69, 15.43], [-11.48, -4.05, 17.62], [-9.22, -2.72, 17.62], [-6.88, -1.33, 17.62], [-9.17, -4.05, 19.81], [-9.19, -1.33, 19.81], [-6.91, -2.72, 19.81], [-8.05, -2.02, 22.01], [-5.79, -0.69, 22.01], [-10.31, -3.36, 22.01], [-10.37, -2.03, 24.18], [-8.01, -3.35, 24.21], [-8.1, -0.7, 24.19], [-11.48, -4.04, 26.37], [-9.23, -2.7, 26.45], [-6.88, -1.38, 26.39], [-9.17, -4.02, 28.59], [-9.15, -1.26, 28.7], [-6.81, -2.71, 28.77], [-8.13, 2.02, 6.77], [-5.76, 0.65, 6.57], [-5.88, 3.39, 6.57], [-9.25, -0.0, 8.91], [-6.99, 1.32, 8.84], [-13.75, -5.37, 8.84], [-6.94, -0.0, 11.07], [-6.96, 2.71, 11.04], [-4.68, 1.33, 11.04], [-5.82, 2.02, 13.23], [-12.65, -4.74, 13.23], [-8.07, 0.69, 13.23], [-8.13, 2.02, 15.43], [-5.76, 0.69, 15.43], [-5.87, 3.36, 15.43], [-9.25, 0.0, 17.62], [-6.99, 1.33, 17.62], [-13.74, -5.38, 17.62], [-6.93, 0.0, 19.81], [-6.96, 2.72, 19.81], [-4.68, 1.33, 19.81], [-5.82, 2.02, 22.01], [-12.65, -4.74, 22.01], [-8.07, 0.69, 22.01], [-8.12, 2.03, 24.16], [-5.76, 0.7, 24.18], [-5.85, 3.36, 24.23], [-9.26, -0.0, 26.3], [-6.99, 1.35, 26.36], [-13.74, -5.4, 26.48], [-6.94, -0.01, 28.39], [-7.03, 2.69, 28.66], [-4.68, 1.2, 28.75], [-5.74, -2.03, 6.77], [-10.38, 0.65, 6.57], [-3.49, -0.66, 6.57], [-6.86, -4.05, 8.91], [-4.6, -2.73, 8.84], [-2.27, -1.33, 8.84], [-11.56, -0.0, 11.07], [-4.57, -1.34, 11.04], [-9.3, 1.33, 11.04], [-3.43, -2.02, 13.23], [-1.17, -0.69, 13.23], [-5.69, -3.36, 13.23], [-5.74, -2.02, 15.43], [-10.39, 0.69, 15.43], [-3.48, -0.69, 15.43], [-6.86, -4.05, 17.62], [-4.6, -2.72, 17.62], [-2.26, -1.33, 17.62], [-4.55, -4.05, 19.81], [-4.57, -1.33, 19.81], [-9.3, 1.33, 19.81], [-3.43, -2.02, 22.01], [-1.17, -0.69, 22.01], [-5.69, -3.36, 22.01], [-5.75, -2.02, 24.16], [-10.37, 0.69, 24.16], [-3.49, -0.69, 24.17], [-6.85, -4.05, 26.37], [-4.59, -2.71, 26.31], [-2.26, -1.32, 26.32], [-11.54, -0.0, 28.45], [-4.62, -1.34, 28.49], [-9.25, 1.31, 28.46], [-3.51, 2.02, 6.77], [-1.14, 0.65, 6.57], [-10.35, -4.71, 6.57], [-4.63, -0.0, 8.91], [-2.36, 1.32, 8.84], [-9.13, -5.37, 8.84], [-2.31, -0.0, 11.07], [-11.42, -5.38, 11.04], [-9.15, -6.76, 11.04], [-10.29, -6.07, 13.23], [-8.03, -4.74, 13.23], [-3.45, 0.69, 13.23], [-12.6, -6.07, 15.43], [-10.23, -7.4, 15.43], [-10.34, -4.74, 15.43], [-4.62, 0.0, 17.62], [-2.37, 1.33, 17.62], [-9.11, -5.38, 17.62], [-2.31, 0.0, 19.81], [-11.43, -5.38, 19.81], [-9.15, -6.76, 19.81], [-10.29, -6.07, 22.01], [-8.03, -4.74, 22.01], [-3.45, 0.69, 22.01], [-12.6, -6.06, 24.18], [-10.22, -7.4, 24.19], [-10.34, -4.74, 24.21], [-4.61, 0.0, 26.32], [-2.37, 1.33, 26.36], [-9.11, -5.38, 26.42], [-2.35, -0.01, 28.5], [-11.48, -5.37, 28.53], [-9.15, -6.76, 28.7], [-7.97, -6.07, 6.77], [-12.62, -3.39, 6.57], [-5.73, -4.71, 6.57], [-7.01, 4.04, 8.91], [-13.84, -2.73, 8.84], [-11.52, -1.33, 8.84], [-13.79, -4.05, 11.07], [-6.8, -5.38, 11.04], [-11.54, -2.71, 11.04], [-12.67, -2.02, 13.23], [-10.42, -0.69, 13.23], [-14.93, -3.36, 13.23], [-7.97, -6.07, 15.43], [-12.62, -3.36, 15.43], [-5.72, -4.74, 15.43], [0.0, 0.0, 17.62], [-13.85, -2.72, 17.62], [-11.5, -1.33, 17.62], [-13.79, -4.05, 19.81], [-6.8, -5.38, 19.81], [-11.53, -2.72, 19.81], [-12.67, -2.02, 22.01], [-10.42, -0.69, 22.01], [-14.93, -3.36, 22.01], [-7.98, -6.07, 24.18], [-12.61, -3.35, 24.19], [-5.73, -4.74, 24.2], [-9.09, -8.08, 26.39], [-13.85, -2.72, 26.38], [-11.51, -1.35, 26.38], [-13.8, -4.04, 28.61], [-6.83, -5.36, 28.6], [-11.52, -2.72, 28.65], [-11.72, -0.82, 50.91], [-5.21, -1.67, 51.03], [-9.22, -2.63, 49.85], [-7.38, 0.14, 49.5], [-6.75, -2.99, 49.59], [-10.1, -0.92, 48.25], [-11.88, -3.75, 48.21], [-7.92, -2.67, 46.67], [-7.08, -5.96, 46.65], [-10.69, -4.09, 45.3], [-11.46, -0.86, 45.26], [-5.17, -1.7, 45.22], [-9.3, -2.63, 43.84], [-8.41, -5.76, 43.8], [-11.91, -3.73, 42.29], [-5.79, -4.65, 42.26], [-8.67, 0.33, 40.86], [-7.95, -2.88, 40.83], [-7.18, -6.1, 40.8], [-10.61, -3.93, 39.43], [-11.4, -0.66, 39.42], [-8.42, -5.71, 37.86], [-6.59, -2.93, 37.85], [-10.17, -1.05, 36.49], [-3.93, -1.87, 36.45], [-5.69, -4.73, 36.42], [-8.84, 0.33, 34.89], [-7.91, -2.8, 34.94], [-11.51, -0.9, 33.68], [-5.44, -1.49, 33.55], [-8.8, -2.82, 30.84], [-7.18, -0.13, 31.36], [-6.36, -3.2, 31.96], [-11.18, -0.91, 30.7], [-11.39, -4.16, 31.54], [-3.67, 1.2, 50.91], [-13.26, -3.69, 51.03], [-1.17, -0.61, 49.85], [-8.42, -5.93, 49.5], [-5.71, 3.08, 49.59], [-2.05, 1.1, 48.25], [-3.83, -1.73, 48.21], [-6.88, 3.4, 46.67], [-6.04, 0.11, 46.65], [-2.64, -2.07, 45.3], [-3.41, 1.16, 45.26], [-13.22, -3.72, 45.22], [-1.25, -0.61, 43.84], [-7.37, 0.31, 43.8], [-3.86, -1.71, 42.29], [-4.75, 1.42, 42.26], [-9.71, -5.74, 40.86], [-6.91, 3.19, 40.83], [-6.14, -0.03, 40.8], [-2.56, -1.91, 39.43], [-3.35, 1.37, 39.42], [-7.38, 0.36, 37.86], [-5.55, 3.14, 37.85], [-2.12, 0.97, 36.49], [-11.98, -3.9, 36.45], [-4.65, 1.34, 36.42], [-9.84, -5.7, 34.91], [-6.77, 3.43, 34.98], [-3.58, 1.38, 33.53], [-13.2, -3.53, 33.78], [-7.34, 2.99, 31.94], [-7.99, -6.17, 31.83], [-5.15, 2.82, 30.74], [-1.7, 0.67, 30.84], [-3.35, -2.01, 31.39]], "relaxed_positions_A": [[-10.36, -2.03, 6.77], [-7.99, -3.39, 6.57], [-8.12, -0.66, 6.57], [-11.48, -4.05, 8.91], [-9.22, -2.73, 8.84], [-6.89, -1.33, 8.84], [-9.17, -4.05, 11.07], [-9.19, -1.34, 11.04], [-6.91, -2.71, 11.04], [-8.05, -2.02, 13.23], [-5.79, -0.69, 13.23], [-10.31, -3.36, 13.23], [-10.36, -2.02, 15.43], [-8.0, -3.36, 15.43], [-8.11, -0.69, 15.43], [-11.48, -4.05, 17.62], [-9.22, -2.72, 17.62], [-6.88, -1.33, 17.62], [-9.17, -4.05, 19.81], [-9.19, -1.33, 19.81], [-6.91, -2.72, 19.81], [-8.05, -2.02, 22.01], [-5.79, -0.69, 22.01], [-10.31, -3.36, 22.01], [-10.35, -2.03, 24.2], [-8.0, -3.36, 24.21], [-8.08, -0.7, 24.2], [-11.48, -4.03, 26.4], [-9.21, -2.7, 26.44], [-6.86, -1.37, 26.42], [-9.13, -4.01, 28.64], [-9.06, -1.31, 28.68], [-6.73, -2.73, 28.78], [-8.13, 2.02, 6.77], [-5.76, 0.65, 6.57], [-5.88, 3.39, 6.57], [-9.25, -0.0, 8.91], [-6.99, 1.32, 8.84], [-13.75, -5.37, 8.84], [-6.94, -0.0, 11.07], [-6.96, 2.71, 11.04], [-4.68, 1.33, 11.04], [-5.82, 2.02, 13.23], [-12.65, -4.74, 13.23], [-8.07, 0.69, 13.23], [-8.13, 2.02, 15.43], [-5.76, 0.69, 15.43], [-5.87, 3.36, 15.43], [-9.25, 0.0, 17.62], [-6.99, 1.33, 17.62], [-13.74, -5.38, 17.62], [-6.93, 0.0, 19.81], [-6.96, 2.72, 19.81], [-4.68, 1.33, 19.81], [-5.82, 2.02, 22.01], [-12.65, -4.74, 22.01], [-8.07, 0.69, 22.01], [-8.11, 2.03, 24.19], [-5.75, 0.7, 24.19], [-5.84, 3.36, 24.23], [-9.24, -0.01, 26.36], [-6.97, 1.33, 26.37], [-13.74, -5.4, 26.47], [-6.9, 0.01, 28.48], [-7.01, 2.69, 28.61], [-4.61, 1.23, 28.74], [-5.74, -2.03, 6.77], [-10.38, 0.65, 6.57], [-3.49, -0.66, 6.57], [-6.86, -4.05, 8.91], [-4.6, -2.73, 8.84], [-2.27, -1.33, 8.84], [-11.56, -0.0, 11.07], [-4.57, -1.34, 11.04], [-9.3, 1.33, 11.04], [-3.43, -2.02, 13.23], [-1.17, -0.69, 13.23], [-5.69, -3.36, 13.23], [-5.74, -2.02, 15.43], [-10.39, 0.69, 15.43], [-3.48, -0.69, 15.43], [-6.86, -4.05, 17.62], [-4.6, -2.72, 17.62], [-2.26, -1.33, 17.62], [-4.55, -4.05, 19.81], [-4.57, -1.33, 19.81], [-9.3, 1.33, 19.81], [-3.43, -2.02, 22.01], [-1.17, -0.69, 22.01], [-5.69, -3.36, 22.01], [-5.74, -2.03, 24.19], [-10.36, 0.68, 24.17], [-3.47, -0.69, 24.18], [-6.84, -4.05, 26.41], [-4.57, -2.73, 26.34], [-2.24, -1.33, 26.36], [-11.5, -0.04, 28.53], [-4.58, -1.31, 28.49], [-9.2, 1.29, 28.53], [-3.51, 2.02, 6.77], [-1.14, 0.65, 6.57], [-10.35, -4.71, 6.57], [-4.63, -0.0, 8.91], [-2.36, 1.32, 8.84], [-9.13, -5.37, 8.84], [-2.31, -0.0, 11.07], [-11.42, -5.38, 11.04], [-9.15, -6.76, 11.04], [-10.29, -6.07, 13.23], [-8.03, -4.74, 13.23], [-3.45, 0.69, 13.23], [-12.6, -6.07, 15.43], [-10.23, -7.4, 15.43], [-10.34, -4.74, 15.43], [-4.62, 0.0, 17.62], [-2.37, 1.33, 17.62], [-9.11, -5.38, 17.62], [-2.31, 0.0, 19.81], [-11.43, -5.38, 19.81], [-9.15, -6.76, 19.81], [-10.29, -6.07, 22.01], [-8.03, -4.74, 22.01], [-3.45, 0.69, 22.01], [-12.59, -6.06, 24.2], [-10.2, -7.41, 24.19], [-10.33, -4.74, 24.21], [-4.59, 0.02, 26.35], [-2.35, 1.33, 26.36], [-9.1, -5.38, 26.42], [-2.32, 0.02, 28.54], [-11.43, -5.35, 28.52], [-9.13, -6.77, 28.68], [-7.97, -6.07, 6.77], [-12.62, -3.39, 6.57], [-5.73, -4.71, 6.57], [-7.01, 4.04, 8.91], [-13.84, -2.73, 8.84], [-11.52, -1.33, 8.84], [-13.79, -4.05, 11.07], [-6.8, -5.38, 11.04], [-11.54, -2.71, 11.04], [-12.67, -2.02, 13.23], [-10.42, -0.69, 13.23], [-14.93, -3.36, 13.23], [-7.97, -6.07, 15.43], [-12.62, -3.36, 15.43], [-5.72, -4.74, 15.43], [0.0, 0.0, 17.62], [-13.85, -2.72, 17.62], [-11.5, -1.33, 17.62], [-13.79, -4.05, 19.81], [-6.8, -5.38, 19.81], [-11.53, -2.72, 19.81], [-12.67, -2.02, 22.01], [-10.42, -0.69, 22.01], [-14.93, -3.36, 22.01], [-7.97, -6.07, 24.21], [-12.61, -3.35, 24.19], [-5.71, -4.73, 24.2], [-9.07, -8.07, 26.42], [-13.84, -2.72, 26.41], [-11.5, -1.35, 26.38], [-13.79, -4.05, 28.69], [-6.83, -5.36, 28.64], [-11.48, -2.72, 28.62], [-11.86, -0.83, 51.0], [-5.35, -1.68, 51.12], [-9.36, -2.64, 49.94], [-7.51, 0.13, 49.59], [-6.89, -2.99, 49.68], [-10.24, -0.93, 48.34], [-12.01, -3.76, 48.3], [-8.06, -2.68, 46.76], [-7.21, -5.97, 46.74], [-10.83, -4.1, 45.39], [-11.6, -0.87, 45.35], [-5.31, -1.71, 45.31], [-9.43, -2.64, 43.92], [-8.55, -5.77, 43.89], [-12.05, -3.74, 42.38], [-5.93, -4.66, 42.35], [-8.81, 0.33, 40.95], [-8.09, -2.88, 40.92], [-7.32, -6.11, 40.88], [-10.75, -3.94, 39.52], [-11.54, -0.66, 39.51], [-8.55, -5.72, 37.95], [-6.73, -2.94, 37.94], [-10.31, -1.06, 36.58], [-4.06, -1.88, 36.54], [-5.83, -4.74, 36.51], [-8.96, 0.32, 34.99], [-8.04, -2.79, 35.03], [-11.63, -0.88, 33.73], [-5.6, -1.43, 33.69], [-8.94, -2.95, 30.93], [-7.46, -0.1, 31.56], [-6.48, -3.12, 32.08], [-11.0, -0.89, 30.74], [-11.55, -4.21, 31.52], [-3.81, 1.2, 51.0], [-13.4, -3.7, 51.12], [-1.3, -0.62, 49.94], [-8.55, -5.94, 49.59], [-5.85, 3.08, 49.68], [-2.19, 1.1, 48.34], [-3.96, -1.73, 48.3], [-7.01, 3.39, 46.76], [-6.17, 0.11, 46.74], [-2.78, -2.07, 45.39], [-3.54, 1.15, 45.35], [-13.36, -3.73, 45.31], [-1.38, -0.62, 43.92], [-7.51, 0.3, 43.89], [-4.0, -1.72, 42.38], [-4.89, 1.41, 42.35], [-9.85, -5.74, 40.95], [-7.05, 3.19, 40.92], [-6.28, -0.04, 40.88], [-2.7, -1.92, 39.52], [-3.49, 1.36, 39.51], [-7.51, 0.35, 37.95], [-5.69, 3.13, 37.94], [-2.26, 0.96, 36.58], [-12.12, -3.9, 36.54], [-4.79, 1.33, 36.51], [-9.94, -5.72, 35.03], [-6.88, 3.41, 35.06], [-3.64, 1.37, 33.62], [-13.3, -3.56, 33.79], [-7.51, 3.01, 32.04], [-8.19, -6.14, 31.98], [-5.29, 2.84, 30.81], [-1.82, 0.68, 30.92], [-3.6, -1.89, 31.42]], "largest_force_eV_per_A": 0.043}, "notes_on_the_results": {"warnings": ["The slab of RuAl₂ carries a field, by which its levels are put 0.15 eV lower at the interface than in its middle. The values are less sure for that.", "Alone, the slab of RuAl₂ has states deep in its gap, as a face that isn't fully reconstructed does. Its bare levels, the dipole and the work may therefore be far from a real surface's, and so may the line-up where the crystals hardly bond.", "In r²SCAN's narrower gaps the two crystals' bands overlap, so charge that passes between them may make the offsets too small.", "The joined cell has rearranged, moving an atom of As in Sr₃As₄ by 1.4 Å, and another search could end elsewhere.", "The crystals have begun to react or mix, and the values include that. These atoms have lost at least half of their shortest bonds to their own crystal, and are bonded to the other: 1 As of Sr₃As₄ (from As to Ru)."]}, "run_times": ["structure search with the learned potential PET-MAD and D3 (235 atoms): 308 s on 16 vCPUs (Intel Xeon).", "r²SCAN+rVV10 potentials and edges of a bulk crystal in our DFT code, 2 runs (6 to 14 atoms): 6 to 22 s each on 16 vCPUs (AMD EPYC).", "HSE06 band edges of a bulk crystal in our DFT code, 2 runs (6 to 14 atoms): 12 to 25 s each on 16 vCPUs (AMD EPYC, Intel Xeon).", "r²SCAN+rVV10 relaxation of a slab in our DFT code, 3 runs (70 to 235 atoms): 90 to 1,017 s each on 16 vCPUs (Intel Xeon).", "r²SCAN+rVV10 single point of a slab in our DFT code, 3 runs (70 to 235 atoms): 170 to 552 s each on 16 vCPUs (Intel Xeon)."]}